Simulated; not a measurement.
{"property": "local vibrational modes of a defect", "host": "β-Ga₂O₃", "formula": "Ga2O3", "defect": "Li on a site of Ga paired with an interstitial H", "symbol": "Li_Ga–H_i", "charge": "-1", "space_group_of_the_host": "C2/m", "series": ["Local modes of an interstitial H paired with another defect, in β-Ga₂O₃", "Local modes of Li_Ga–H_i in β-Ga₂O₃, by charge", "Local modes of Li_Ga–H_i(-1) across hosts"], "method": "Every value is calculated by DFT, and not measured, in the plane-wave PAW program VASP 6.6.1, and is in the meta-GGA r²SCAN unless it's under another method's name. The cell has 80 sites, on the lattice of r²SCAN in our DFT code, with one mean-value k-point, a cutoff of 500 eV and the PAW files Ga_d_GW, H_GW, Li_sv_GW and O_GW_new. Its charge has a uniform background, and its forces no correction for that. Each run began with a rough one in PBEsol, from neutral atoms, whose mismatch in charge can set off a BRMIX warning there. The form and spin that it starts from were the lowest at this charge in HSE06, in a search of many sites, shapes and spins in our DFT code, on an earlier build, in which this charge is stable for some Fermi levels. That leaves out states whose carrier spreads into the host's bands. Such a search misses a lower form in about 4% of cases. r²SCAN relaxed that start, and moved each light atom (H#2 and Li#1) by ±0.02 Å along three axes. The other force constants began as the perfect supercell's in r²SCAN, with guessed springs for new bonds. Those that a local mode needs were then calculated, by further moves along it, until at least 95% of it lay along calculated moves. That analysis is by our own code. To compare methods, the screened hybrid HSE06 and the GGAs PBEsol and RPBE were each set to relax the defect in that cell, and to move it there along the highest of those modes, up to three (only the highest of a degenerate set), allowing for a small change in their shape. All keep that one lattice. Each method's own would change its values. A stretch's anharmonic levels solve Schrödinger's equation on r²SCAN's curve along that mode alone. That leaves out its coupling to bends, rotation and the neighbours' own motion, which matters most for H between two atoms or in a strong hydrogen bond. There is no dispersion term, spin–orbit coupling, temperature or zero-point expansion of the lattice.", "lab_check": "For modes of H, r²SCAN passed a check against 43 measured lines, mostly stretches, in Si, Ge, III–V and II–VI compounds and oxides. Taking the anharmonic fundamental where one is given, it was 3.3% off on average and 12% at worst, and its changes between defects in one host were 15% off, with the right sign in all 61 that were over 3%. Ten of those stretches have only a harmonic value, which was 5% too high on average. With the same anharmonic shifts, HSE06 was about 4% off (mostly too high), PBEsol 6% (mostly too low) and RPBE 3%. For modes of heavier atoms, r²SCAN passed a check against 45 measured lines in semiconductors, with none in an oxide. It found no mode for one. Its harmonic values of the rest were 2.0% off on average and 9% at worst, and its changes between defects in one host were 8% off, with the right sign in 269 of the 270 that were over 3%. HSE06 was about 2% off, and PBEsol and RPBE 3 to 4% too low. Over both H and heavier atoms, 45 isotope shifts were 4.6% off. Most of the measured lines were read in abstracts, reviews and tables, and no mode in a gap of the host's bands was among them.", "known_error": "In 95 defects in oxides, nitrides and other crystals with wide gaps, a cell of about twice this size changed local modes by 0.5% on average and 2.6% at most, but for one that relaxed otherwise. A 2×2×2 k-mesh changed those of about 120 defects by 0.2% on average and 3% at most. Harder PAW files at 950 eV changed 115 defects' modes by 0.5% on average and 7% at most. Moving every atom changed three defects' by at most 0.2%. A mode near a band's edge can count as local in one cell and not in another, and one can be missed if it's weakly localised, above all in a gap, or if it lies mostly on a displaced neighbour. Under 1,000 cm⁻¹ HSE06's values, which come from its forces, are now and then rough. ", "definitions": "A local mode here lies outside the perfect crystal's phonon bands (over 1% above their top, or in a gap and 2.5% clear of them), and has at least 30% of its kinetic energy on the light atoms and their neighbours. The defect's other atoms may have modes of their own, which are given apart, and only where they were calculated and lie over 2% above the bands. The point group is that of the atoms within about 3 Å of the defect, to 0.05 Å. Modes that it makes degenerate are given as one, at their mean, since the cell's shape and its k-points can split them, and can lower the point group too. Wavenumbers are harmonic unless they're called anharmonic, and are for each element's commonest isotope. Whether a mode shows in infrared absorption or Raman scattering isn't calculated. A light atom's force constants and own wavenumbers are with every other atom held, along its three principal axes, and aren't lines of a spectrum. Its quartiles are those of the wavenumbers among which its kinetic energy along that axis is shared once all atoms move. Inside the host's bands these are rough, since they rest mostly on the perfect crystal's force constants, and are no sharp lines. A small v is a vacancy.", "structure_in_r²SCAN": {"shape": "One Li lies on a 4-fold site of Ga, with 4 O at 1.81 to 2.03 Å and 1 H at 2.16 Å. One H lies between the sites, with 1 O at 0.97 Å. Those two atoms are 2.16 Å apart.", "point_group": "Cs", "atoms_Å": {"Li#1": "0.000 0.000 0.000", "H#2": "1.474 -0.022 1.573", "O#3": "0.581 -0.006 1.950", "O#4": "-0.939 1.540 -0.116", "O#5": "-0.940 -1.542 -0.113", "O#6": "1.516 0.014 -1.167", "O#7": "2.971 -1.484 0.787"}, "largest_force_left_eV/Å": 0.008}, "electrons_in_r²SCAN": {"net_spin_μB": 0, "least_gap_within_one_spin_at_the_k_point_eV": 3.55, "energies_of_other_net_spins_above_it_unrelaxed_eV": {"2 μB": 3.76}}, "top_of_the_host's_phonon_bands_in_r²SCAN": "809 cm⁻¹, from the force constants of a perfect cell of 170 sites. Those lack the long-range field of the longest longitudinal optical waves, which may lie higher, or in a gap. Without that field a gap among the optical bands can also close, and a mode in it then isn't listed.", "local_modes": [{"r²SCAN_wavenumber_cm⁻¹": 3666, "degeneracy": 1, "lies": "353% above the host's phonon bands", "motion": "It mainly stretches O#3–H#2.", "shares_of_its_kinetic_energy": {"H#2": 0.94, "O#3": 0.06}, "moves_for_a_longest_of_1": {"H#2": "0.93 -0.01 -0.38", "O#3": "-0.06 0.00 0.02"}, "changes_of_bonds_with_those_moves": {"H#2–O#3": 1.06, "Li#1–H#2": 0.36}, "isotopes_in_r²SCAN": [{"change": "D in place of H at H#2", "wavenumber_cm⁻¹": 2668, "shift_cm⁻¹": -998.5, "ratio_of_H's_to_D's": 1.374}, {"change": "¹⁸O in place of ¹⁶O at O#3", "wavenumber_cm⁻¹": 3655, "shift_cm⁻¹": -11.8}], "anharmonic_in_r²SCAN": {"fundamental_cm⁻¹": 3491, "change_from_the_harmonic_%": -4.8, "first_overtone_cm⁻¹": 6801, "fundamental_with_D_cm⁻¹": 2576, "ratio_of_H's_to_D's": 1.355, "change_in_O#3–H#2_in_Å_and_energy_in_eV": ["-0.251 2.925", "-0.125 0.503", "0.000 0.000", "0.125 0.277", "0.251 0.850", "0.376 1.486", "0.501 2.079"]}, "by_method_cm⁻¹": {"r²SCAN": 3666, "HSE06": 3745, "PBEsol": 3493, "RPBE": 3586}, "methods'_range_as_%_of_their_mean": 7.0}, {"r²SCAN_wavenumber_cm⁻¹": 829, "degeneracy": 1, "lies": "2% above the host's phonon bands, but so near them that the longest longitudinal optical waves, which the cell lacks, may reach it", "motion": "H#2 moves across its bond to O#3: a bend, or wag.", "shares_of_its_kinetic_energy": {"H#2": 0.61, "O#4": 0.09, "O#5": 0.06, "Li#1": 0.05, "O#7": 0.02}, "moves_for_a_longest_of_1": {"Li#1": "-0.11 -0.01 -0.03", "H#2": "0.37 -0.11 0.92", "O#4": "0.09 0.04 0.02", "O#5": "0.08 -0.02 0.01"}, "changes_of_bonds_with_those_moves": {"Li#1–H#2": 1.02}, "isotopes_in_r²SCAN": [{"change": "D in place of H at H#2", "no_value": "It then mixes with other modes, or no longer counts as local."}, {"change": "⁶Li in place of ⁷Li at Li#1", "wavenumber_cm⁻¹": 833, "shift_cm⁻¹": 4.2}], "by_method_cm⁻¹": {"r²SCAN": 829, "HSE06": 830, "PBEsol": 810, "RPBE": 829}, "methods'_range_as_%_of_their_mean": 2.4}], "light_atoms_in_r²SCAN": [{"atom": "H#2", "neighbours_Å": {"O#3": 0.969}, "nearest_N_O_or_F_that_it_faces": "O#7, at 2.24 Å from it and 3.04 Å from O#3, with an angle of 140° at the H", "principal_axes": [{"axis": "-0.93 0.01 0.38", "force_constant_eV/Å²": 47.0, "own_wavenumber_cm⁻¹": 3560, "quartiles_cm⁻¹": [3670, 3670, 3670]}, {"axis": "0.38 -0.08 0.92", "force_constant_eV/Å²": 2.31, "own_wavenumber_cm⁻¹": 789, "quartiles_cm⁻¹": [810, 830, 830]}, {"axis": "-0.04 -1.00 -0.07", "force_constant_eV/Å²": 1.76, "own_wavenumber_cm⁻¹": 690, "quartiles_cm⁻¹": [540, 780, 780]}], "harmonic_zero_point_energy_saved_by_D_meV": 89}, {"atom": "Li#1", "neighbours_Å": {"O#4": 1.807, "O#5": 1.81, "O#6": 1.913, "O#3": 2.034, "H#2": 2.156}, "principal_axes": [{"axis": "0.00 -1.00 0.00", "force_constant_eV/Å²": 10.3, "own_wavenumber_cm⁻¹": 632, "quartiles_cm⁻¹": [470, 690, 700]}, {"axis": "1.00 0.00 -0.06", "force_constant_eV/Å²": 7.11, "own_wavenumber_cm⁻¹": 525, "quartiles_cm⁻¹": [400, 530, 600]}, {"axis": "0.06 0.00 1.00", "force_constant_eV/Å²": 3.8, "own_wavenumber_cm⁻¹": 384, "quartiles_cm⁻¹": [330, 380, 410]}]}], "bonds_by_method_Å": {"H#2–O#3": {"r²SCAN": 0.969, "HSE06": 0.965, "PBEsol": 0.984, "RPBE": 0.974}, "H#2···O#7": {"r²SCAN": 2.236, "HSE06": 2.266, "PBEsol": 2.206, "RPBE": 2.157}, "mean from Li#1 to O#4 and O#5": {"r²SCAN": 1.808, "HSE06": 1.813, "PBEsol": 1.809, "RPBE": 1.8}}, "host_crystal": {"primitive_cell_Å": ["0.0000 3.0398 0.0000", "-1.3888 0.0000 5.6410", "6.1283 -1.5199 0.0022"], "supercell_matrices": {"80 sites": [[-1, 1, -1], [2, 0, -1], [-3, -1, -1]]}}, "run_times": ["r²SCAN relaxation, force constants and local modes, in VASP, in the small cell (81 atoms): 4,588 s on 16 vCPUs (AMD EPYC).", "HSE06 relaxation and displacements, in VASP, in the small cell (81 atoms): 2,580 s on 32 vCPUs (AMD EPYC).", "PBEsol relaxation and displacements, in VASP, in the small cell (81 atoms): 614 s on 16 vCPUs (AMD EPYC).", "RPBE relaxation and displacements, in VASP, in the small cell (81 atoms): 1,264 s on 16 vCPUs (AMD EPYC).", "r²SCAN single point at another spin, in VASP, in the small cell (81 atoms): 440 s on 16 vCPUs (AMD EPYC)."]}